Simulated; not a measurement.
{"formula": "K2HgBr4", "space_group": "Pbam", "property": "Bader charges", "method": {"name": "r²SCAN+rVV10, with Bader's analysis of the density", "program": "our DFT code", "known_error": "In our tests on over 100 crystals, our DFT code's and VASP's mean charges of an element differed by 0.01 e in the median, and by about 0.3 e at most, in perchlorates, where our DFT code's match a calculation with all the electrons."}, "notes": ["Sites are numbered by element in the order of the structure's list, and are given only where an element's atoms differ by 0.05 e or more.", "A Bader charge is not an oxidation state: in a salt it's usually smaller, and in an alloy it also counts how the atoms share the space.", "Our own script averages the atoms' charges, and gives any maximum of the density on a bond between two like atoms of a non-metal or metalloid to those atoms.", "The values leave out spin–orbit coupling.", "The remaining notes are on the crystal's structure and ground state.", "The gap of a halide in r²SCAN+rVV10 is typically 25 to 35% too narrow, by our tests."], "structure": {"cell": {"a": 8.118, "b": 12.317, "c": 4.579}, "sites": [["K", "4g", 0.0932, 0.3213, 0], ["Hg", "2b", 0, 0, 0.5], ["Br", "4g", 0.2298, 0.0604, 0], ["Br", "4h", 0.1211, 0.8049, 0.5]], "relaxed_in": "r²SCAN+rVV10", "starting_structure": "a guess, made by putting other elements into another crystal's structure, and relaxing or resizing it with learned potentials"}, "values": {"mean_charges_e": {"K": 0.84, "Hg": 0.77, "Br": -0.61}, "charges_of_unlike_sites_e": {"Br1": -0.67, "Br2": -0.56}, "mean_basin_volumes_Å3": {"K": 21.1, "Hg": 22.5, "Br": 38.8}}, "ground_state": {"method": "r²SCAN+rVV10", "program": "our DFT code", "energy_above_hull_meV_per_atom": 11, "magnetic_order": "none"}, "notes_on_the_results": {"notes": ["The basins leave out 4% of the cell, where the density is under 0.001 electrons per bohr³."]}, "run_times": {"this_property": ["Our DFT code, r²SCAN+rVV10 single point with Bader charges (14 atoms, 96 k-points): 27 s on 4 vCPUs (AMD EPYC)."]}}